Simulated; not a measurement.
{"formula": "Pd2O2F3", "space_group": "C2/c", "property": "magnetic ground state among collinear orders", "method": {"name": "r²SCAN", "program": "dft", "known_error": "On oxides and halides that come out as metals without a U in our tests, it told rightly whether a magnet has a net moment or is an antiferromagnet in 25 of 44, and gave moments to 32 of 38 that have no magnetic order. Its competing phases and elements may have used one too. Put on one zero, their energies agreed within 0.13 meV per atom in nine of ten, but about one magnetic run in fifty ended in another state."}, "notes": ["The moments are spins alone, and a site's is that within a sphere whose radius is about 0.4 of its atom's shortest bond.", "A label such as F2 counts that element's sites, in the structure's order.", "Without a U, r²SCAN can turn an insulating oxide or halide with moments into a metal.", "r²SCAN can give a metal moments that are too large, or that the real one lacks, and can choose the wrong order."], "caution": "Some of these results are doubtful; see the notes after them.", "structure": {"cell": {"a": 12.602, "b": 4.668, "c": 5.512, "beta": 101.16}, "sites": [["Pd", "8f", 0.1501, 0.2411, 0.2915], ["O", "8f", 0.1996, 0.1055, 0.6381], ["F", "4e", 0, 0.0677, 0.25], ["F", "8f", 0.0978, 0.4124, 0.9526]], "relaxed_in": "r²SCAN", "starting_structure": "a guess, made by putting other elements into another crystal's structure, and relaxing or resizing it with learned potentials"}, "values": {"magnetic_order": "antiferromagnetic", "kind_of_order_is_decided_in_this_method": true, "net_moment_μB_per_formula_unit": 0.0, "site_moments_μB": {"Pd": [0.3, -0.3], "F2": [0.04, -0.04]}, "list_of_orders": [{"order": "the ground state's order (spins opposed in all of the Pd–Pd pairs at 3.72 Å)", "energy_meV_per_magnetic_atom": -6.1}, {"order": "parallel spins", "energy_meV_per_magnetic_atom": 0}, {"order": "no moments", "energy_meV_per_magnetic_atom": 11.2}]}, "ground_state": {"method": "r²SCAN", "program": "dft", "energy_above_hull_meV_per_atom": 0}, "notes_on_the_results": {"notes": ["By their coarse meshes of k-points, the list's energies can be several meV off.", "Spins are parallel out to 3.67 Å, and opposed in all of the Pd–Pd pairs at 3.72 Å and in none at 4.45 Å. The spins form (100) layers 2.5 to 3.7 Å apart, two up and two down.", "This is the lowest state found from ten collinear starts. The list's distances and energies, per Pd, are from rougher runs with fewer k-points, on the structure relaxed from parallel spins. With the two compared states relaxed and with the full k-points, this state lies 6.3 meV per Pd below parallel spins."]}}